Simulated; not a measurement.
{"series": "Thermal ALD on Ir(111) with (CH3)3CNH2", "what_changes": "the metal's precursor", "about": "These values are gathered from the members' own records, and the series may have further members that aren't given here. A pair of members is compared in the methods that have both. The methods disagree on it if two put it in opposite orders, each by more than any stated margin, and it's otherwise too close to tell if one is within that margin. Signs are counted likewise. A percentage is null where the mean size is within the margin. Agreement between methods doesn't show that they're right.", "quantities": [{"quantity": "the lowest temperature at which the film grows, limited or not, in K", "methods_and_checks": ["Our own mean-field simulations of thermal ALD on one face of the film, every 25 °C from 50 to 650 °C, with rate constants from plane-wave DFT: rev-vdW-DF2's structures and vibrations, and each functional's single points. Doses are 10 Pa of the precursor for 2 s and 100 Pa of each co-reactant for 10 s. optB88-vdW is close kin to rev-vdW-DF2, and RPBE has no dispersion, which can give a molecule a false barrier to landing. The model has only the film's own surface and buries free carbon only where a quantity says so, so it can miss the decomposition that ends a real window. It assumes that by-products never return, so that an uphill cycle can run, that a dose of Si or B limits itself, and that just one layer of a compound film can react in a cycle, and mixes freely. It also assumes that H and a co-reactant's own species don't crowd the precursor's, though in DFT's layers they do. Many windows rest on that, so a note gives rev-vdW-DF2's value with shared crowding where it differs. Each cycle has its own list of steps, whose choice can change a carbon-bearing precursor's growth hundreds of times, and decide whether there is any. A full layer can jam, since a step's products need their whole size in it, which can give a false lack of growth. Growth can be very sensitive to those sizes: making one residue 7% smaller cut one cycle's a hundredfold, and giving fragments that differ only in H their own sizes, in place of one, moved some onsets by over 200 K, in several functionals alike. Growth counts as the film's where it's near its composition, the precursor doesn't go on depositing with its residues, and no one foreign solid stays favoured, with over one atom a nm² of its foreign elements on the face, through all the doses (in unlimited growth, the precursor's) of the last cycle, or of most of the last ones where they swing. One usually is after some dose, so a real film may be impure. Growth doesn't count as self-limited where a longer dose of the precursor, or of a co-reactant with Al or Zn, was found to raise the deposit steeply, to several layers. All four functionals put every checked deposition from a halide, a carbonyl or RuO4 too far uphill, by about half of its enthalpy's mean size, so a lack of growth, or etching, may be false even where they agree. This model missed our pass mark against published processes (70% of each outcome right, and temperatures within 50 K, better than guessing their median and 75% in order). So did an earlier version, whose cases guided its changes. It ran at its own doses, on flat faces, and is fitted to no case, but wasn't built blind to any. Growth counted, self-limited or not, at any temperature that the paper tried, unless one foreign solid stayed favoured. The figures are rev-vdW-DF2's. Its new cases are too few for a pass. Of 6 processes that grew the metal, it grew it in 3, but all of those are just old cases with one more dose. In 6 that grew an oxide or a nitride, it grew no metal, but nothing else either. For 7 precursors, its temperatures of decomposition were a mean 219 K from the published ones (42% of the absolute temperature; +162 K with its sign), or 120 K (23%; +40 K) if their carbon can become graphite, against 85 K for guessing their median. Many of the published ones are only upper bounds, and one is disputed. On the old cases, which are no test of the changes, it grew the metal in 19 of the 24 that did (RPBE in 4, and rev-vdW-DF2 in 2 if every adsorbate crowds every other), and wrongly in 3 of the 11 that didn't. It was off by 78 K (16%; +58 K) in 18 lowest reported temperatures of growth, against 47 K for guessing, and by 267 K (50%; +255 K) in 8 of decomposition, or 126 K (24%; +37 K) with graphite, against 86 K. Temperatures outside 50 to 650 °C count as those ends, and without graphite 9 of the 15 precursors didn't decompose below 650 °C. Most of the processes that grew the metal burn the ligands of Ru, Rh or Ir, and none confirms the model's growth from a chloride, or of a silicide or an aluminide. The model also missed our pass mark on published processes for Co, Cu, Ni, Pt, W and four nitrides, with no silicide or aluminide among them. They were listed beforehand, but the model was then changed after runs on closely related cycles, and a few weren't calculated. In rev-vdW-DF2 it grew the metal in 13 of 15 that did (7 if every adsorbate crowds every other, and 4 in RPBE), though two of those were only a Cu precursor's own decomposition. The count stayed at 13 until more of nitrogen's steps were added, which made it 14, but that came after these results had been seen, so the gain is no test. It grew the metal in just 2 of 12 more that had been set aside as poorer tests. It grew a conducting nitride in 2 of 10 that did, and only from 450 °C. Of 28 that gave an oxide, another nitride or nothing, it wrongly grew the conductor in 11 (4 with that crowding), and nothing in 14. With O₂ or O₃ as the only co-reactant, all 12 processes of Co, Cu, Ni and W really gave oxides, but it gave the metal in 7. It was off by a mean 122 K (23% of the absolute temperature; +89 K with its sign) in 11 lowest reported temperatures of growth, most of all on the nitrides, against 79 K for guessing their median. In 11 temperatures of decomposition, many only bounds and none on Cu or Ni, it was off by 264 K (51%; +264 K), or 135 K (26%; +84 K) with graphite, against 66 K. Those figures count as 650 °C the 2 that didn't grow below that, and the 7 that didn't decompose (1 with graphite)."], "members": [{"member": "Ir(C2H4)2(acac)", "note": "None up to 923 K in rev-vdW-DF2, r²SCAN+rVV10, optB88-vdW and RPBE. The cycles already deposit from 748 K in rev-vdW-DF2 (solid C), 723 K in r²SCAN+rVV10 (solid C) and 673 K in optB88-vdW (solid C), and only the favouring of that solid keeps this from counting. How much of it would form wasn't calculated. The precursor's carbon has no sink in the model's main runs, so any that stays shuts the face, and limits the growth by assumption. A lack of deposition by the precursor alone, or a window's upper end, is therefore no sign that it's stable. In the other limit, if its carbon can also become graphite with no barrier, which may be too easy, the precursor alone first goes on depositing at 150 °C in rev-vdW-DF2. Only bare C atoms and chains become graphite, so any other fragments can jam the face, and delay that by over 100 K."}, {"member": "Ir(C2H4)2Cp", "note": "None up to 923 K in rev-vdW-DF2, r²SCAN+rVV10, optB88-vdW and RPBE. The precursor's carbon has no sink in the model's main runs, so any that stays shuts the face, and limits the growth by assumption. A lack of deposition by the precursor alone, or a window's upper end, is therefore no sign that it's stable. In the other limit, if its carbon can also become graphite with no barrier, which may be too easy, the precursor alone first goes on depositing at 400 °C in rev-vdW-DF2. Only bare C atoms and chains become graphite, so any other fragments can jam the face, and delay that by over 100 K."}, {"member": "Ir(CH2CHCH2)(CO)3", "note": "None up to 923 K in rev-vdW-DF2, r²SCAN+rVV10, optB88-vdW and RPBE. The cycles already deposit from 348 K in rev-vdW-DF2 (solid C), 398 K in r²SCAN+rVV10 (solid C), 348 K in optB88-vdW (solid C) and 448 K in RPBE (solid C), and only the favouring of that solid keeps this from counting. How much of it would form wasn't calculated. The precursor's carbon has no sink in the model's main runs, so any that stays shuts the face, and limits the growth by assumption. A lack of deposition by the precursor alone, or a window's upper end, is therefore no sign that it's stable. In the other limit, if its carbon can also become graphite with no barrier, which may be too easy, the precursor alone first goes on depositing at 75 °C in rev-vdW-DF2. Only bare C atoms and chains become graphite, so any other fragments can jam the face, and delay that by over 100 K. "}, {"member": "Ir(CH2CHCH2)3", "note": "None up to 923 K in rev-vdW-DF2, r²SCAN+rVV10, optB88-vdW and RPBE. The cycles already deposit from 698 K in rev-vdW-DF2 (solid C), 698 K in r²SCAN+rVV10 (solid C) and 673 K in optB88-vdW (solid C), and only the favouring of that solid keeps this from counting. How much of it would form wasn't calculated. As the precursor lands, a ligand already lets go of much of its hold on the metal, so its binding includes that, and its first barriers aren't those of the whole molecule. Whether a search finds such a form is partly chance, and can make similar precursors' binding differ by over 2 eV. The precursor's carbon has no sink in the model's main runs, so any that stays shuts the face, and limits the growth by assumption. A lack of deposition by the precursor alone, or a window's upper end, is therefore no sign that it's stable. In the other limit, if its carbon can also become graphite with no barrier, which may be too easy, the precursor alone first goes on depositing at 200 °C in rev-vdW-DF2. Only bare C atoms and chains become graphite, so any other fragments can jam the face, and delay that by over 100 K."}, {"member": "Ir(CH2CHCHCH2)Cp", "note": "None up to 923 K in rev-vdW-DF2, r²SCAN+rVV10, optB88-vdW and RPBE. The cycles already deposit from 823 K in rev-vdW-DF2 (solid C), 848 K in r²SCAN+rVV10 (solid C) and 798 K in optB88-vdW (solid C), and only the favouring of that solid keeps this from counting. How much of it would form wasn't calculated. The precursor's carbon has no sink in the model's main runs, so any that stays shuts the face, and limits the growth by assumption. A lack of deposition by the precursor alone, or a window's upper end, is therefore no sign that it's stable. In the other limit, if its carbon can also become graphite with no barrier, which may be too easy, the precursor alone first goes on depositing at 475 °C in rev-vdW-DF2. Only bare C atoms and chains become graphite, so any other fragments can jam the face, and delay that by over 100 K."}, {"member": "Ir(EtCp)(CO)2", "note": "None up to 923 K in rev-vdW-DF2, r²SCAN+rVV10, optB88-vdW and RPBE. With shared crowding, 373 K. The cycles already deposit from 523 K in rev-vdW-DF2 (solid C), 473 K in optB88-vdW (solid C) and 573 K in RPBE (solid C), and only the favouring of that solid keeps this from counting. How much of it would form wasn't calculated. As the precursor lands, a ligand already lets go of much of its hold on the metal, so its binding includes that, and its first barriers aren't those of the whole molecule. Whether a search finds such a form is partly chance, and can make similar precursors' binding differ by over 2 eV. The precursor's carbon has no sink in the model's main runs, so any that stays shuts the face, and limits the growth by assumption. A lack of deposition by the precursor alone, or a window's upper end, is therefore no sign that it's stable. In the other limit, if its carbon can also become graphite with no barrier, which may be too easy, the precursor alone first goes on depositing at 225 °C in rev-vdW-DF2. Only bare C atoms and chains become graphite, so any other fragments can jam the face, and delay that by over 100 K. Growth counts as self-limited at 300 to 350 °C in rev-vdW-DF2; 325 to 425 °C in optB88-vdW, though it's unlimited at a lower temperature. Only thresholds tell the two apart, so it may still rise in step with the dose. "}, {"member": "Ir(EtCp)(chd)", "note": "None up to 923 K in rev-vdW-DF2, r²SCAN+rVV10, optB88-vdW and RPBE. The precursor's carbon has no sink in the model's main runs, so any that stays shuts the face, and limits the growth by assumption. A lack of deposition by the precursor alone, or a window's upper end, is therefore no sign that it's stable. In the other limit, if its carbon can also become graphite with no barrier, which may be too easy, the precursor alone first goes on depositing at 350 °C in rev-vdW-DF2. Only bare C atoms and chains become graphite, so any other fragments can jam the face, and delay that by over 100 K."}, {"member": "Ir(EtCp)(cod)", "note": "None up to 923 K in rev-vdW-DF2, r²SCAN+rVV10, optB88-vdW and RPBE. The precursor's carbon has no sink in the model's main runs, so any that stays shuts the face, and limits the growth by assumption. A lack of deposition by the precursor alone, or a window's upper end, is therefore no sign that it's stable. In the other limit, if its carbon can also become graphite with no barrier, which may be too easy, the precursor alone first goes on depositing at 350 °C in rev-vdW-DF2. Only bare C atoms and chains become graphite, so any other fragments can jam the face, and delay that by over 100 K."}, {"member": "Ir(Me-amd)(CO)2", "note": "None up to 923 K in rev-vdW-DF2, r²SCAN+rVV10, optB88-vdW and RPBE. The cycles already deposit from 448 K in rev-vdW-DF2 (solid C), 598 K in r²SCAN+rVV10 (solid C), 448 K in optB88-vdW (solid C) and 473 K in RPBE (solid C), and only the favouring of that solid keeps this from counting. How much of it would form wasn't calculated. The precursor's carbon has no sink in the model's main runs, so any that stays shuts the face, and limits the growth by assumption. A lack of deposition by the precursor alone, or a window's upper end, is therefore no sign that it's stable. In the other limit, if its carbon can also become graphite with no barrier, which may be too easy, the precursor alone first goes on depositing at 175 °C in rev-vdW-DF2. Only bare C atoms and chains become graphite, so any other fragments can jam the face, and delay that by over 100 K."}, {"member": "Ir(MeCp)(chd)", "note": "None up to 923 K in rev-vdW-DF2, r²SCAN+rVV10, optB88-vdW and RPBE. The precursor's carbon has no sink in the model's main runs, so any that stays shuts the face, and limits the growth by assumption. A lack of deposition by the precursor alone, or a window's upper end, is therefore no sign that it's stable. In the other limit, if its carbon can also become graphite with no barrier, which may be too easy, the precursor alone first goes on depositing at 425 °C in rev-vdW-DF2. Only bare C atoms and chains become graphite, so any other fragments can jam the face, and delay that by over 100 K."}, {"member": "Ir(MeCp)(cod)", "note": "None up to 923 K in rev-vdW-DF2, r²SCAN+rVV10, optB88-vdW and RPBE. The precursor's carbon has no sink in the model's main runs, so any that stays shuts the face, and limits the growth by assumption. A lack of deposition by the precursor alone, or a window's upper end, is therefore no sign that it's stable. In the other limit, if its carbon can also become graphite with no barrier, which may be too easy, the precursor alone first goes on depositing at 400 °C in rev-vdW-DF2. Only bare C atoms and chains become graphite, so any other fragments can jam the face, and delay that by over 100 K."}, {"member": "Ir(acac)(CO)2", "note": "None up to 923 K in rev-vdW-DF2, r²SCAN+rVV10, optB88-vdW and RPBE. The cycles already deposit from 648 K in rev-vdW-DF2 (solid C), 673 K in r²SCAN+rVV10 (solid C) and 598 K in optB88-vdW (solid C), and only the favouring of that solid keeps this from counting. How much of it would form wasn't calculated. The precursor's carbon has no sink in the model's main runs, so any that stays shuts the face, and limits the growth by assumption. A lack of deposition by the precursor alone, or a window's upper end, is therefore no sign that it's stable. In the other limit, if its carbon can also become graphite with no barrier, which may be too easy, the precursor alone first goes on depositing at 175 °C in rev-vdW-DF2. Only bare C atoms and chains become graphite, so any other fragments can jam the face, and delay that by over 100 K."}, {"member": "Ir(acac)3", "note": "None up to 923 K in rev-vdW-DF2, r²SCAN+rVV10, optB88-vdW and RPBE. The precursor's carbon has no sink in the model's main runs, so any that stays shuts the face, and limits the growth by assumption. A lack of deposition by the precursor alone, or a window's upper end, is therefore no sign that it's stable. In the other limit, if its carbon can also become graphite with no barrier, which may be too easy, the precursor alone first goes on depositing at 225 °C in rev-vdW-DF2. Only bare C atoms and chains become graphite, so any other fragments can jam the face, and delay that by over 100 K."}, {"member": "Ir(cod)Cp", "note": "None up to 923 K in rev-vdW-DF2, r²SCAN+rVV10, optB88-vdW and RPBE. The precursor's carbon has no sink in the model's main runs, so any that stays shuts the face, and limits the growth by assumption. A lack of deposition by the precursor alone, or a window's upper end, is therefore no sign that it's stable. In the other limit, if its carbon can also become graphite with no barrier, which may be too easy, the precursor alone first goes on depositing at 450 °C in rev-vdW-DF2. Only bare C atoms and chains become graphite, so any other fragments can jam the face, and delay that by over 100 K."}, {"member": "Ir(hfac)(CO)2", "note": "None up to 923 K in rev-vdW-DF2, r²SCAN+rVV10, optB88-vdW and RPBE. The cycles already deposit from 898 K in rev-vdW-DF2 (solid C) and 648 K in optB88-vdW (solid C), and only the favouring of that solid keeps this from counting. How much of it would form wasn't calculated. The precursor's carbon has no sink in the model's main runs, so any that stays shuts the face, and limits the growth by assumption. A lack of deposition by the precursor alone, or a window's upper end, is therefore no sign that it's stable. In the other limit, if its carbon can also become graphite with no barrier, which may be too easy, the precursor alone still stops up to 650 °C in rev-vdW-DF2. Other residues, or fragments that don't reach bare C, can still shut the face, so that is no sign of stability either. "}, {"member": "IrCl(CO)3", "note": "The precursor's carbon has no sink in the model's main runs, so any that stays shuts the face, and limits the growth by assumption. A lack of deposition by the precursor alone, or a window's upper end, is therefore no sign that it's stable. In the other limit, if its carbon can also become graphite with no barrier, which may be too easy, the precursor alone first goes on depositing at 200 °C in rev-vdW-DF2. Only bare C atoms and chains become graphite, so any other fragments can jam the face, and delay that by over 100 K. IrCl3 (which is assumed to be as volatile as IrI3) leaves as fast as its vapour pressure in the model allows at 525 to 625 °C in rev-vdW-DF2; 575 to 650 °C in r²SCAN+rVV10; 550 to 650 °C in optB88-vdW. That rate is an upper bound, and the pressure can be several powers of ten off, so any etching, onset or end of growth there is unsure. At 200 to 250 °C in rev-vdW-DF2; 250 to 300 °C in r²SCAN+rVV10; 200 to 250 °C in optB88-vdW the face grows under a layer of IrCl3*, whose volatility is assumed and whose size is rough, so that growth may be false.", "rev-vdW-DF2": 473.0, "r²SCAN+rVV10": 523.0, "optB88-vdW": 473.0, "RPBE": 473.0}, {"member": "IrCl3", "note": "In rev-vdW-DF2, if it is as volatile as IrI3, IrCl3's dose is over 10,000 times its vapour pressure at 50 to 600 °C, so it would probably just condense there. The model doesn't let it, so any growth there may be false.", "rev-vdW-DF2": 473.0, "r²SCAN+rVV10": 548.0, "optB88-vdW": 498.0, "RPBE": 473.0}, {"member": "IrCp(CO)2", "note": "None up to 923 K in rev-vdW-DF2, r²SCAN+rVV10, optB88-vdW and RPBE. The cycles already deposit from 898 K in RPBE (solid C), and only the favouring of that solid keeps this from counting. How much of it would form wasn't calculated. As the precursor lands, a ligand already lets go of much of its hold on the metal, so its binding includes that, and its first barriers aren't those of the whole molecule. Whether a search finds such a form is partly chance, and can make similar precursors' binding differ by over 2 eV. The precursor's carbon has no sink in the model's main runs, so any that stays shuts the face, and limits the growth by assumption. A lack of deposition by the precursor alone, or a window's upper end, is therefore no sign that it's stable. In the other limit, if its carbon can also become graphite with no barrier, which may be too easy, the precursor alone first goes on depositing at 450 °C in rev-vdW-DF2. Only bare C atoms and chains become graphite, so any other fragments can jam the face, and delay that by over 100 K."}, {"member": "IrF6", "note": "None up to 923 K in rev-vdW-DF2, r²SCAN+rVV10, optB88-vdW and RPBE. Up to 400 °C the film is etched as IrF4 in only some functionals (325 to 400 °C in RPBE), so that may be their error."}, {"member": "IrH(CO)4", "note": "None up to 923 K in r²SCAN+rVV10. The cycles already deposit from 373 K in r²SCAN+rVV10 (solid C), and only the favouring of that solid keeps this from counting. How much of it would form wasn't calculated. At 75 °C rev-vdW-DF2 favours solid C after (CH3)3CNH2, by 0.28 eV an atom. The model keeps such atoms on top, for another dose to remove, so a real film may be less pure, or that solid. The precursor's carbon has no sink in the model's main runs, so any that stays shuts the face, and limits the growth by assumption. A lack of deposition by the precursor alone, or a window's upper end, is therefore no sign that it's stable. In the other limit, if its carbon can also become graphite with no barrier, which may be too easy, the precursor alone first goes on depositing at 75 °C in rev-vdW-DF2. Only bare C atoms and chains become graphite, so any other fragments can jam the face, and delay that by over 100 K.", "rev-vdW-DF2": 348.0, "optB88-vdW": 348.0, "RPBE": 348.0}, {"member": "IrH(PF3)4", "note": "None up to 923 K in rev-vdW-DF2, optB88-vdW and RPBE. The cycles already deposit from 623 K in r²SCAN+rVV10 (solid C), and only the favouring of that solid keeps this from counting. How much of it would form wasn't calculated. Growth counts as self-limited at 400 to 425 °C in r²SCAN+rVV10, though it's unlimited at a lower temperature. Only thresholds tell the two apart, so it may still rise in step with the dose.", "r²SCAN+rVV10": 748.0}], "agreement": {"margin": 25.0, "all methods but RPBE": {"on_each_member's_sign": {"agree": 3, "disagree": 0}, "on_each_pair's_order": {"agree": 2, "disagree": 0, "too_close_to_tell": 1}}, "all methods": {"on_each_member's_sign": {"agree": 3, "disagree": 0}, "on_each_pair's_order": {"agree": 2, "disagree": 0, "too_close_to_tell": 1}}, "r²SCAN+rVV10 against rev-vdW-DF2": {"on_each_member's_sign": {"agree": 2, "disagree": 0}, "on_each_pair's_order": {"agree": 0, "disagree": 0, "too_close_to_tell": 1}, "mean_difference": 62.5, "mean_absolute_difference_as_percent_of_the_mean_size": 13.2, "mean_absolute_difference_in_changes_between_members_as_percent_of_their_mean_size": null}, "optB88-vdW against rev-vdW-DF2": {"on_each_member's_sign": {"agree": 3, "disagree": 0}, "on_each_pair's_order": {"agree": 2, "disagree": 0, "too_close_to_tell": 1}, "mean_difference": 8.33, "mean_absolute_difference_as_percent_of_the_mean_size": 1.9, "mean_absolute_difference_in_changes_between_members_as_percent_of_their_mean_size": 20.0}, "RPBE against rev-vdW-DF2": {"on_each_member's_sign": {"agree": 3, "disagree": 0}, "on_each_pair's_order": {"agree": 2, "disagree": 0, "too_close_to_tell": 1}, "mean_difference": 0.0, "mean_absolute_difference_as_percent_of_the_mean_size": 0.0, "mean_absolute_difference_in_changes_between_members_as_percent_of_their_mean_size": 0.0}}}, {"quantity": "the lowest temperature at which the precursor by itself goes on depositing its metal, or a carbide, nitride, oxide or phosphide of it, in K", "methods_and_checks": ["Our own mean-field simulations of thermal ALD on one face of the film, every 25 °C from 50 to 650 °C, with rate constants from plane-wave DFT: rev-vdW-DF2's structures and vibrations, and each functional's single points. Doses are 10 Pa of the precursor for 2 s and 100 Pa of each co-reactant for 10 s. optB88-vdW is close kin to rev-vdW-DF2, and RPBE has no dispersion, which can give a molecule a false barrier to landing. The model has only the film's own surface and buries free carbon only where a quantity says so, so it can miss the decomposition that ends a real window. It assumes that by-products never return, so that an uphill cycle can run, that a dose of Si or B limits itself, and that just one layer of a compound film can react in a cycle, and mixes freely. It also assumes that H and a co-reactant's own species don't crowd the precursor's, though in DFT's layers they do. Many windows rest on that, so a note gives rev-vdW-DF2's value with shared crowding where it differs. Each cycle has its own list of steps, whose choice can change a carbon-bearing precursor's growth hundreds of times, and decide whether there is any. A full layer can jam, since a step's products need their whole size in it, which can give a false lack of growth. Growth can be very sensitive to those sizes: making one residue 7% smaller cut one cycle's a hundredfold, and giving fragments that differ only in H their own sizes, in place of one, moved some onsets by over 200 K, in several functionals alike. Growth counts as the film's where it's near its composition, the precursor doesn't go on depositing with its residues, and no one foreign solid stays favoured, with over one atom a nm² of its foreign elements on the face, through all the doses (in unlimited growth, the precursor's) of the last cycle, or of most of the last ones where they swing. One usually is after some dose, so a real film may be impure. Growth doesn't count as self-limited where a longer dose of the precursor, or of a co-reactant with Al or Zn, was found to raise the deposit steeply, to several layers. All four functionals put every checked deposition from a halide, a carbonyl or RuO4 too far uphill, by about half of its enthalpy's mean size, so a lack of growth, or etching, may be false even where they agree. This model missed our pass mark against published processes (70% of each outcome right, and temperatures within 50 K, better than guessing their median and 75% in order). So did an earlier version, whose cases guided its changes. It ran at its own doses, on flat faces, and is fitted to no case, but wasn't built blind to any. Growth counted, self-limited or not, at any temperature that the paper tried, unless one foreign solid stayed favoured. The figures are rev-vdW-DF2's. Its new cases are too few for a pass. Of 6 processes that grew the metal, it grew it in 3, but all of those are just old cases with one more dose. In 6 that grew an oxide or a nitride, it grew no metal, but nothing else either. For 7 precursors, its temperatures of decomposition were a mean 219 K from the published ones (42% of the absolute temperature; +162 K with its sign), or 120 K (23%; +40 K) if their carbon can become graphite, against 85 K for guessing their median. Many of the published ones are only upper bounds, and one is disputed. On the old cases, which are no test of the changes, it grew the metal in 19 of the 24 that did (RPBE in 4, and rev-vdW-DF2 in 2 if every adsorbate crowds every other), and wrongly in 3 of the 11 that didn't. It was off by 78 K (16%; +58 K) in 18 lowest reported temperatures of growth, against 47 K for guessing, and by 267 K (50%; +255 K) in 8 of decomposition, or 126 K (24%; +37 K) with graphite, against 86 K. Temperatures outside 50 to 650 °C count as those ends, and without graphite 9 of the 15 precursors didn't decompose below 650 °C. Most of the processes that grew the metal burn the ligands of Ru, Rh or Ir, and none confirms the model's growth from a chloride, or of a silicide or an aluminide. The model also missed our pass mark on published processes for Co, Cu, Ni, Pt, W and four nitrides, with no silicide or aluminide among them. They were listed beforehand, but the model was then changed after runs on closely related cycles, and a few weren't calculated. In rev-vdW-DF2 it grew the metal in 13 of 15 that did (7 if every adsorbate crowds every other, and 4 in RPBE), though two of those were only a Cu precursor's own decomposition. The count stayed at 13 until more of nitrogen's steps were added, which made it 14, but that came after these results had been seen, so the gain is no test. It grew the metal in just 2 of 12 more that had been set aside as poorer tests. It grew a conducting nitride in 2 of 10 that did, and only from 450 °C. Of 28 that gave an oxide, another nitride or nothing, it wrongly grew the conductor in 11 (4 with that crowding), and nothing in 14. With O₂ or O₃ as the only co-reactant, all 12 processes of Co, Cu, Ni and W really gave oxides, but it gave the metal in 7. It was off by a mean 122 K (23% of the absolute temperature; +89 K with its sign) in 11 lowest reported temperatures of growth, most of all on the nitrides, against 79 K for guessing their median. In 11 temperatures of decomposition, many only bounds and none on Cu or Ni, it was off by 264 K (51%; +264 K), or 135 K (26%; +84 K) with graphite, against 66 K. Those figures count as 650 °C the 2 that didn't grow below that, and the 7 that didn't decompose (1 with graphite)."], "members": [{"member": "Ir(C2H4)2(acac)", "note": "No temperature can be given in RPBE. The precursor's carbon has no sink in the model's main runs, so any that stays shuts the face, and limits the growth by assumption. A lack of deposition by the precursor alone, or a window's upper end, is therefore no sign that it's stable. In the other limit, if its carbon can also become graphite with no barrier, which may be too easy, the precursor alone first goes on depositing at 150 °C in rev-vdW-DF2. Only bare C atoms and chains become graphite, so any other fragments can jam the face, and delay that by over 100 K.", "rev-vdW-DF2": 623.0, "r²SCAN+rVV10": 648.0, "optB88-vdW": 598.0}, {"member": "Ir(C2H4)2Cp", "note": "No temperature can be given in rev-vdW-DF2, r²SCAN+rVV10, optB88-vdW and RPBE. The precursor's carbon has no sink in the model's main runs, so any that stays shuts the face, and limits the growth by assumption. A lack of deposition by the precursor alone, or a window's upper end, is therefore no sign that it's stable. In the other limit, if its carbon can also become graphite with no barrier, which may be too easy, the precursor alone first goes on depositing at 400 °C in rev-vdW-DF2. Only bare C atoms and chains become graphite, so any other fragments can jam the face, and delay that by over 100 K."}, {"member": "Ir(CH2CHCH2)(CO)3", "note": "With shared crowding, 373 K. The precursor's carbon has no sink in the model's main runs, so any that stays shuts the face, and limits the growth by assumption. A lack of deposition by the precursor alone, or a window's upper end, is therefore no sign that it's stable. In the other limit, if its carbon can also become graphite with no barrier, which may be too easy, the precursor alone first goes on depositing at 75 °C in rev-vdW-DF2. Only bare C atoms and chains become graphite, so any other fragments can jam the face, and delay that by over 100 K.", "rev-vdW-DF2": 348.0, "r²SCAN+rVV10": 373.0, "optB88-vdW": 348.0, "RPBE": 473.0}, {"member": "Ir(CH2CHCH2)3", "note": "No temperature can be given in RPBE. With shared crowding, 623 K. As the precursor lands, a ligand already lets go of much of its hold on the metal, so its binding includes that, and its first barriers aren't those of the whole molecule. Whether a search finds such a form is partly chance, and can make similar precursors' binding differ by over 2 eV. The precursor's carbon has no sink in the model's main runs, so any that stays shuts the face, and limits the growth by assumption. A lack of deposition by the precursor alone, or a window's upper end, is therefore no sign that it's stable. In the other limit, if its carbon can also become graphite with no barrier, which may be too easy, the precursor alone first goes on depositing at 200 °C in rev-vdW-DF2. Only bare C atoms and chains become graphite, so any other fragments can jam the face, and delay that by over 100 K.", "rev-vdW-DF2": 673.0, "r²SCAN+rVV10": 573.0, "optB88-vdW": 648.0}, {"member": "Ir(CH2CHCHCH2)Cp", "note": "No temperature can be given in RPBE. With shared crowding, 773 K. The precursor's carbon has no sink in the model's main runs, so any that stays shuts the face, and limits the growth by assumption. A lack of deposition by the precursor alone, or a window's upper end, is therefore no sign that it's stable. In the other limit, if its carbon can also become graphite with no barrier, which may be too easy, the precursor alone first goes on depositing at 475 °C in rev-vdW-DF2. Only bare C atoms and chains become graphite, so any other fragments can jam the face, and delay that by over 100 K.", "rev-vdW-DF2": 848.0, "r²SCAN+rVV10": 873.0, "optB88-vdW": 848.0}, {"member": "Ir(EtCp)(CO)2", "note": "No temperature can be given in r²SCAN+rVV10. With shared crowding, 373 K. As the precursor lands, a ligand already lets go of much of its hold on the metal, so its binding includes that, and its first barriers aren't those of the whole molecule. Whether a search finds such a form is partly chance, and can make similar precursors' binding differ by over 2 eV. The precursor's carbon has no sink in the model's main runs, so any that stays shuts the face, and limits the growth by assumption. A lack of deposition by the precursor alone, or a window's upper end, is therefore no sign that it's stable. In the other limit, if its carbon can also become graphite with no barrier, which may be too easy, the precursor alone first goes on depositing at 225 °C in rev-vdW-DF2. Only bare C atoms and chains become graphite, so any other fragments can jam the face, and delay that by over 100 K.", "rev-vdW-DF2": 523.0, "optB88-vdW": 473.0, "RPBE": 598.0}, {"member": "Ir(EtCp)(chd)", "note": "No temperature can be given in rev-vdW-DF2, r²SCAN+rVV10, optB88-vdW and RPBE. The precursor's carbon has no sink in the model's main runs, so any that stays shuts the face, and limits the growth by assumption. A lack of deposition by the precursor alone, or a window's upper end, is therefore no sign that it's stable. In the other limit, if its carbon can also become graphite with no barrier, which may be too easy, the precursor alone first goes on depositing at 350 °C in rev-vdW-DF2. Only bare C atoms and chains become graphite, so any other fragments can jam the face, and delay that by over 100 K."}, {"member": "Ir(EtCp)(cod)", "note": "No temperature can be given in rev-vdW-DF2, r²SCAN+rVV10, optB88-vdW and RPBE. The precursor's carbon has no sink in the model's main runs, so any that stays shuts the face, and limits the growth by assumption. A lack of deposition by the precursor alone, or a window's upper end, is therefore no sign that it's stable. In the other limit, if its carbon can also become graphite with no barrier, which may be too easy, the precursor alone first goes on depositing at 350 °C in rev-vdW-DF2. Only bare C atoms and chains become graphite, so any other fragments can jam the face, and delay that by over 100 K."}, {"member": "Ir(Me-amd)(CO)2", "note": "With shared crowding, 398 K. The precursor's carbon has no sink in the model's main runs, so any that stays shuts the face, and limits the growth by assumption. A lack of deposition by the precursor alone, or a window's upper end, is therefore no sign that it's stable. In the other limit, if its carbon can also become graphite with no barrier, which may be too easy, the precursor alone first goes on depositing at 175 °C in rev-vdW-DF2. Only bare C atoms and chains become graphite, so any other fragments can jam the face, and delay that by over 100 K.", "rev-vdW-DF2": 523.0, "r²SCAN+rVV10": 548.0, "optB88-vdW": 448.0, "RPBE": 473.0}, {"member": "Ir(MeCp)(chd)", "note": "No temperature can be given in rev-vdW-DF2, r²SCAN+rVV10, optB88-vdW and RPBE. The precursor's carbon has no sink in the model's main runs, so any that stays shuts the face, and limits the growth by assumption. A lack of deposition by the precursor alone, or a window's upper end, is therefore no sign that it's stable. In the other limit, if its carbon can also become graphite with no barrier, which may be too easy, the precursor alone first goes on depositing at 425 °C in rev-vdW-DF2. Only bare C atoms and chains become graphite, so any other fragments can jam the face, and delay that by over 100 K."}, {"member": "Ir(MeCp)(cod)", "note": "No temperature can be given in rev-vdW-DF2, r²SCAN+rVV10, optB88-vdW and RPBE. The precursor's carbon has no sink in the model's main runs, so any that stays shuts the face, and limits the growth by assumption. A lack of deposition by the precursor alone, or a window's upper end, is therefore no sign that it's stable. In the other limit, if its carbon can also become graphite with no barrier, which may be too easy, the precursor alone first goes on depositing at 400 °C in rev-vdW-DF2. Only bare C atoms and chains become graphite, so any other fragments can jam the face, and delay that by over 100 K."}, {"member": "Ir(acac)(CO)2", "note": "No temperature can be given in RPBE. The precursor's carbon has no sink in the model's main runs, so any that stays shuts the face, and limits the growth by assumption. A lack of deposition by the precursor alone, or a window's upper end, is therefore no sign that it's stable. In the other limit, if its carbon can also become graphite with no barrier, which may be too easy, the precursor alone first goes on depositing at 175 °C in rev-vdW-DF2. Only bare C atoms and chains become graphite, so any other fragments can jam the face, and delay that by over 100 K.", "rev-vdW-DF2": 573.0, "r²SCAN+rVV10": 598.0, "optB88-vdW": 573.0}, {"member": "Ir(acac)3", "note": "No temperature can be given in rev-vdW-DF2, r²SCAN+rVV10, optB88-vdW and RPBE. The precursor's carbon has no sink in the model's main runs, so any that stays shuts the face, and limits the growth by assumption. A lack of deposition by the precursor alone, or a window's upper end, is therefore no sign that it's stable. In the other limit, if its carbon can also become graphite with no barrier, which may be too easy, the precursor alone first goes on depositing at 225 °C in rev-vdW-DF2. Only bare C atoms and chains become graphite, so any other fragments can jam the face, and delay that by over 100 K."}, {"member": "Ir(cod)Cp", "note": "No temperature can be given in rev-vdW-DF2, r²SCAN+rVV10, optB88-vdW and RPBE. With shared crowding, 923 K. The precursor's carbon has no sink in the model's main runs, so any that stays shuts the face, and limits the growth by assumption. A lack of deposition by the precursor alone, or a window's upper end, is therefore no sign that it's stable. In the other limit, if its carbon can also become graphite with no barrier, which may be too easy, the precursor alone first goes on depositing at 450 °C in rev-vdW-DF2. Only bare C atoms and chains become graphite, so any other fragments can jam the face, and delay that by over 100 K."}, {"member": "Ir(hfac)(CO)2", "note": "No temperature can be given in rev-vdW-DF2, r²SCAN+rVV10, optB88-vdW and RPBE. The precursor's carbon has no sink in the model's main runs, so any that stays shuts the face, and limits the growth by assumption. A lack of deposition by the precursor alone, or a window's upper end, is therefore no sign that it's stable. In the other limit, if its carbon can also become graphite with no barrier, which may be too easy, the precursor alone still stops up to 650 °C in rev-vdW-DF2. Other residues, or fragments that don't reach bare C, can still shut the face, so that is no sign of stability either."}, {"member": "IrCl(CO)3", "note": "The precursor's carbon has no sink in the model's main runs, so any that stays shuts the face, and limits the growth by assumption. A lack of deposition by the precursor alone, or a window's upper end, is therefore no sign that it's stable. In the other limit, if its carbon can also become graphite with no barrier, which may be too easy, the precursor alone first goes on depositing at 200 °C in rev-vdW-DF2. Only bare C atoms and chains become graphite, so any other fragments can jam the face, and delay that by over 100 K. IrCl3 (which is assumed to be as volatile as IrI3) leaves as fast as its vapour pressure in the model allows at 525 to 600 °C in rev-vdW-DF2; 575 to 650 °C in r²SCAN+rVV10; 550 to 650 °C in optB88-vdW. That rate is an upper bound, and the pressure can be several powers of ten off, so any etching, onset or end of growth there is unsure.", "rev-vdW-DF2": 473.0, "r²SCAN+rVV10": 523.0, "optB88-vdW": 498.0, "RPBE": 498.0}, {"member": "IrCl3", "note": "In rev-vdW-DF2, if it is as volatile as IrI3, IrCl3's dose is over 10,000 times its vapour pressure at 50 to 600 °C, so it would probably just condense there. The model doesn't let it, so any growth there may be false.", "rev-vdW-DF2": 498.0, "r²SCAN+rVV10": 548.0, "optB88-vdW": 498.0, "RPBE": 498.0}, {"member": "IrCp(CO)2", "note": "No temperature can be given in rev-vdW-DF2, r²SCAN+rVV10, optB88-vdW and RPBE. As the precursor lands, a ligand already lets go of much of its hold on the metal, so its binding includes that, and its first barriers aren't those of the whole molecule. Whether a search finds such a form is partly chance, and can make similar precursors' binding differ by over 2 eV. The precursor's carbon has no sink in the model's main runs, so any that stays shuts the face, and limits the growth by assumption. A lack of deposition by the precursor alone, or a window's upper end, is therefore no sign that it's stable. In the other limit, if its carbon can also become graphite with no barrier, which may be too easy, the precursor alone first goes on depositing at 450 °C in rev-vdW-DF2. Only bare C atoms and chains become graphite, so any other fragments can jam the face, and delay that by over 100 K."}, {"member": "IrF6", "note": "None up to 923 K in rev-vdW-DF2, r²SCAN+rVV10, optB88-vdW and RPBE."}, {"member": "IrH(CO)4", "note": "With shared crowding, 373 K. The precursor's carbon has no sink in the model's main runs, so any that stays shuts the face, and limits the growth by assumption. A lack of deposition by the precursor alone, or a window's upper end, is therefore no sign that it's stable. In the other limit, if its carbon can also become graphite with no barrier, which may be too easy, the precursor alone first goes on depositing at 75 °C in rev-vdW-DF2. Only bare C atoms and chains become graphite, so any other fragments can jam the face, and delay that by over 100 K.", "rev-vdW-DF2": 348.0, "r²SCAN+rVV10": 373.0, "optB88-vdW": 348.0, "RPBE": 348.0}, {"member": "IrH(PF3)4", "note": "None up to 923 K in rev-vdW-DF2 and RPBE.", "r²SCAN+rVV10": 373.0, "optB88-vdW": 448.0}], "agreement": {"margin": 25.0, "all methods but RPBE": {"on_each_member's_sign": {"agree": 11, "disagree": 0}, "on_each_pair's_order": {"agree": 39, "disagree": 2, "too_close_to_tell": 13}}, "all methods": {"on_each_member's_sign": {"agree": 11, "disagree": 0}, "on_each_pair's_order": {"agree": 36, "disagree": 2, "too_close_to_tell": 16}}, "rev-vdW-DF2 against optB88-vdW": {"on_each_member's_sign": {"agree": 10, "disagree": 0}, "on_each_pair's_order": {"agree": 37, "disagree": 1, "too_close_to_tell": 7}, "mean_difference": 15.0, "mean_absolute_difference_as_percent_of_the_mean_size": 3.8, "mean_absolute_difference_in_changes_between_members_as_percent_of_their_mean_size": 19.0}, "r²SCAN+rVV10 against optB88-vdW": {"on_each_member's_sign": {"agree": 10, "disagree": 0}, "on_each_pair's_order": {"agree": 33, "disagree": 1, "too_close_to_tell": 11}, "mean_difference": 17.5, "mean_absolute_difference_as_percent_of_the_mean_size": 9.0, "mean_absolute_difference_in_changes_between_members_as_percent_of_their_mean_size": 33.3}, "RPBE against optB88-vdW": {"on_each_member's_sign": {"agree": 6, "disagree": 0}, "on_each_pair's_order": {"agree": 5, "disagree": 0, "too_close_to_tell": 10}, "mean_difference": 45.8, "mean_absolute_difference_as_percent_of_the_mean_size": 10.5, "mean_absolute_difference_in_changes_between_members_as_percent_of_their_mean_size": 83.7}}}, {"quantity": "the lowest temperature at which one dose of the precursor by itself leaves a C atom a nm² in broken ligands, in K", "methods_and_checks": ["Our own mean-field simulations of thermal ALD on one face of the film, every 25 °C from 50 to 650 °C, with rate constants from plane-wave DFT: rev-vdW-DF2's structures and vibrations, and each functional's single points. Doses are 10 Pa of the precursor for 2 s and 100 Pa of each co-reactant for 10 s. optB88-vdW is close kin to rev-vdW-DF2, and RPBE has no dispersion, which can give a molecule a false barrier to landing. The model has only the film's own surface and buries free carbon only where a quantity says so, so it can miss the decomposition that ends a real window. It assumes that by-products never return, so that an uphill cycle can run, that a dose of Si or B limits itself, and that just one layer of a compound film can react in a cycle, and mixes freely. It also assumes that H and a co-reactant's own species don't crowd the precursor's, though in DFT's layers they do. Many windows rest on that, so a note gives rev-vdW-DF2's value with shared crowding where it differs. Each cycle has its own list of steps, whose choice can change a carbon-bearing precursor's growth hundreds of times, and decide whether there is any. A full layer can jam, since a step's products need their whole size in it, which can give a false lack of growth. Growth can be very sensitive to those sizes: making one residue 7% smaller cut one cycle's a hundredfold, and giving fragments that differ only in H their own sizes, in place of one, moved some onsets by over 200 K, in several functionals alike. Growth counts as the film's where it's near its composition, the precursor doesn't go on depositing with its residues, and no one foreign solid stays favoured, with over one atom a nm² of its foreign elements on the face, through all the doses (in unlimited growth, the precursor's) of the last cycle, or of most of the last ones where they swing. One usually is after some dose, so a real film may be impure. Growth doesn't count as self-limited where a longer dose of the precursor, or of a co-reactant with Al or Zn, was found to raise the deposit steeply, to several layers. All four functionals put every checked deposition from a halide, a carbonyl or RuO4 too far uphill, by about half of its enthalpy's mean size, so a lack of growth, or etching, may be false even where they agree. This model missed our pass mark against published processes (70% of each outcome right, and temperatures within 50 K, better than guessing their median and 75% in order). So did an earlier version, whose cases guided its changes. It ran at its own doses, on flat faces, and is fitted to no case, but wasn't built blind to any. Growth counted, self-limited or not, at any temperature that the paper tried, unless one foreign solid stayed favoured. The figures are rev-vdW-DF2's. Its new cases are too few for a pass. Of 6 processes that grew the metal, it grew it in 3, but all of those are just old cases with one more dose. In 6 that grew an oxide or a nitride, it grew no metal, but nothing else either. For 7 precursors, its temperatures of decomposition were a mean 219 K from the published ones (42% of the absolute temperature; +162 K with its sign), or 120 K (23%; +40 K) if their carbon can become graphite, against 85 K for guessing their median. Many of the published ones are only upper bounds, and one is disputed. On the old cases, which are no test of the changes, it grew the metal in 19 of the 24 that did (RPBE in 4, and rev-vdW-DF2 in 2 if every adsorbate crowds every other), and wrongly in 3 of the 11 that didn't. It was off by 78 K (16%; +58 K) in 18 lowest reported temperatures of growth, against 47 K for guessing, and by 267 K (50%; +255 K) in 8 of decomposition, or 126 K (24%; +37 K) with graphite, against 86 K. Temperatures outside 50 to 650 °C count as those ends, and without graphite 9 of the 15 precursors didn't decompose below 650 °C. Most of the processes that grew the metal burn the ligands of Ru, Rh or Ir, and none confirms the model's growth from a chloride, or of a silicide or an aluminide. The model also missed our pass mark on published processes for Co, Cu, Ni, Pt, W and four nitrides, with no silicide or aluminide among them. They were listed beforehand, but the model was then changed after runs on closely related cycles, and a few weren't calculated. In rev-vdW-DF2 it grew the metal in 13 of 15 that did (7 if every adsorbate crowds every other, and 4 in RPBE), though two of those were only a Cu precursor's own decomposition. The count stayed at 13 until more of nitrogen's steps were added, which made it 14, but that came after these results had been seen, so the gain is no test. It grew the metal in just 2 of 12 more that had been set aside as poorer tests. It grew a conducting nitride in 2 of 10 that did, and only from 450 °C. Of 28 that gave an oxide, another nitride or nothing, it wrongly grew the conductor in 11 (4 with that crowding), and nothing in 14. With O₂ or O₃ as the only co-reactant, all 12 processes of Co, Cu, Ni and W really gave oxides, but it gave the metal in 7. It was off by a mean 122 K (23% of the absolute temperature; +89 K with its sign) in 11 lowest reported temperatures of growth, most of all on the nitrides, against 79 K for guessing their median. In 11 temperatures of decomposition, many only bounds and none on Cu or Ni, it was off by 264 K (51%; +264 K), or 135 K (26%; +84 K) with graphite, against 66 K. Those figures count as 650 °C the 2 that didn't grow below that, and the 7 that didn't decompose (1 with graphite)."], "members": [{"member": "Ir(C2H4)2(acac)", "note": "None up to 923 K in RPBE. Perhaps lower in rev-vdW-DF2, r²SCAN+rVV10 and optB88-vdW. The precursor's carbon has no sink in the model's main runs, so any that stays shuts the face, and limits the growth by assumption. A lack of deposition by the precursor alone, or a window's upper end, is therefore no sign that it's stable. In the other limit, if its carbon can also become graphite with no barrier, which may be too easy, the precursor alone first goes on depositing at 150 °C in rev-vdW-DF2. Only bare C atoms and chains become graphite, so any other fragments can jam the face, and delay that by over 100 K."}, {"member": "Ir(C2H4)2Cp", "note": "None up to 923 K in RPBE. Perhaps lower in rev-vdW-DF2, r²SCAN+rVV10 and optB88-vdW. The precursor's carbon has no sink in the model's main runs, so any that stays shuts the face, and limits the growth by assumption. A lack of deposition by the precursor alone, or a window's upper end, is therefore no sign that it's stable. In the other limit, if its carbon can also become graphite with no barrier, which may be too easy, the precursor alone first goes on depositing at 400 °C in rev-vdW-DF2. Only bare C atoms and chains become graphite, so any other fragments can jam the face, and delay that by over 100 K."}, {"member": "Ir(CH2CHCH2)(CO)3", "note": "Perhaps lower in rev-vdW-DF2, r²SCAN+rVV10 and optB88-vdW. With shared crowding, 398 K. The precursor's carbon has no sink in the model's main runs, so any that stays shuts the face, and limits the growth by assumption. A lack of deposition by the precursor alone, or a window's upper end, is therefore no sign that it's stable. In the other limit, if its carbon can also become graphite with no barrier, which may be too easy, the precursor alone first goes on depositing at 75 °C in rev-vdW-DF2. Only bare C atoms and chains become graphite, so any other fragments can jam the face, and delay that by over 100 K.", "RPBE": 498.0}, {"member": "Ir(CH2CHCH2)3", "note": "None up to 923 K in RPBE. Perhaps lower in rev-vdW-DF2, r²SCAN+rVV10 and optB88-vdW. As the precursor lands, a ligand already lets go of much of its hold on the metal, so its binding includes that, and its first barriers aren't those of the whole molecule. Whether a search finds such a form is partly chance, and can make similar precursors' binding differ by over 2 eV. The precursor's carbon has no sink in the model's main runs, so any that stays shuts the face, and limits the growth by assumption. A lack of deposition by the precursor alone, or a window's upper end, is therefore no sign that it's stable. In the other limit, if its carbon can also become graphite with no barrier, which may be too easy, the precursor alone first goes on depositing at 200 °C in rev-vdW-DF2. Only bare C atoms and chains become graphite, so any other fragments can jam the face, and delay that by over 100 K."}, {"member": "Ir(CH2CHCHCH2)Cp", "note": "None up to 923 K in RPBE. Perhaps lower in rev-vdW-DF2, r²SCAN+rVV10 and optB88-vdW. The precursor's carbon has no sink in the model's main runs, so any that stays shuts the face, and limits the growth by assumption. A lack of deposition by the precursor alone, or a window's upper end, is therefore no sign that it's stable. In the other limit, if its carbon can also become graphite with no barrier, which may be too easy, the precursor alone first goes on depositing at 475 °C in rev-vdW-DF2. Only bare C atoms and chains become graphite, so any other fragments can jam the face, and delay that by over 100 K."}, {"member": "Ir(EtCp)(CO)2", "note": "Perhaps lower in rev-vdW-DF2, r²SCAN+rVV10 and optB88-vdW. As the precursor lands, a ligand already lets go of much of its hold on the metal, so its binding includes that, and its first barriers aren't those of the whole molecule. Whether a search finds such a form is partly chance, and can make similar precursors' binding differ by over 2 eV. The precursor's carbon has no sink in the model's main runs, so any that stays shuts the face, and limits the growth by assumption. A lack of deposition by the precursor alone, or a window's upper end, is therefore no sign that it's stable. In the other limit, if its carbon can also become graphite with no barrier, which may be too easy, the precursor alone first goes on depositing at 225 °C in rev-vdW-DF2. Only bare C atoms and chains become graphite, so any other fragments can jam the face, and delay that by over 100 K.", "RPBE": 523.0}, {"member": "Ir(EtCp)(chd)", "note": "None up to 923 K in RPBE. Perhaps lower in rev-vdW-DF2, r²SCAN+rVV10 and optB88-vdW. The precursor's carbon has no sink in the model's main runs, so any that stays shuts the face, and limits the growth by assumption. A lack of deposition by the precursor alone, or a window's upper end, is therefore no sign that it's stable. In the other limit, if its carbon can also become graphite with no barrier, which may be too easy, the precursor alone first goes on depositing at 350 °C in rev-vdW-DF2. Only bare C atoms and chains become graphite, so any other fragments can jam the face, and delay that by over 100 K."}, {"member": "Ir(EtCp)(cod)", "note": "None up to 923 K in RPBE. Perhaps lower in rev-vdW-DF2, r²SCAN+rVV10 and optB88-vdW. The precursor's carbon has no sink in the model's main runs, so any that stays shuts the face, and limits the growth by assumption. A lack of deposition by the precursor alone, or a window's upper end, is therefore no sign that it's stable. In the other limit, if its carbon can also become graphite with no barrier, which may be too easy, the precursor alone first goes on depositing at 350 °C in rev-vdW-DF2. Only bare C atoms and chains become graphite, so any other fragments can jam the face, and delay that by over 100 K."}, {"member": "Ir(Me-amd)(CO)2", "note": "Perhaps lower in rev-vdW-DF2, r²SCAN+rVV10 and optB88-vdW. The precursor's carbon has no sink in the model's main runs, so any that stays shuts the face, and limits the growth by assumption. A lack of deposition by the precursor alone, or a window's upper end, is therefore no sign that it's stable. In the other limit, if its carbon can also become graphite with no barrier, which may be too easy, the precursor alone first goes on depositing at 175 °C in rev-vdW-DF2. Only bare C atoms and chains become graphite, so any other fragments can jam the face, and delay that by over 100 K.", "RPBE": 448.0}, {"member": "Ir(MeCp)(chd)", "note": "None up to 923 K in RPBE. Perhaps lower in rev-vdW-DF2, r²SCAN+rVV10 and optB88-vdW. The precursor's carbon has no sink in the model's main runs, so any that stays shuts the face, and limits the growth by assumption. A lack of deposition by the precursor alone, or a window's upper end, is therefore no sign that it's stable. In the other limit, if its carbon can also become graphite with no barrier, which may be too easy, the precursor alone first goes on depositing at 425 °C in rev-vdW-DF2. Only bare C atoms and chains become graphite, so any other fragments can jam the face, and delay that by over 100 K."}, {"member": "Ir(MeCp)(cod)", "note": "None up to 923 K in RPBE. Perhaps lower in rev-vdW-DF2, r²SCAN+rVV10 and optB88-vdW. The precursor's carbon has no sink in the model's main runs, so any that stays shuts the face, and limits the growth by assumption. A lack of deposition by the precursor alone, or a window's upper end, is therefore no sign that it's stable. In the other limit, if its carbon can also become graphite with no barrier, which may be too easy, the precursor alone first goes on depositing at 400 °C in rev-vdW-DF2. Only bare C atoms and chains become graphite, so any other fragments can jam the face, and delay that by over 100 K."}, {"member": "Ir(acac)(CO)2", "note": "None up to 923 K in RPBE. Perhaps lower in rev-vdW-DF2, r²SCAN+rVV10 and optB88-vdW. The precursor's carbon has no sink in the model's main runs, so any that stays shuts the face, and limits the growth by assumption. A lack of deposition by the precursor alone, or a window's upper end, is therefore no sign that it's stable. In the other limit, if its carbon can also become graphite with no barrier, which may be too easy, the precursor alone first goes on depositing at 175 °C in rev-vdW-DF2. Only bare C atoms and chains become graphite, so any other fragments can jam the face, and delay that by over 100 K."}, {"member": "Ir(acac)3", "note": "None up to 923 K in RPBE. Perhaps lower in rev-vdW-DF2, r²SCAN+rVV10 and optB88-vdW. The precursor's carbon has no sink in the model's main runs, so any that stays shuts the face, and limits the growth by assumption. A lack of deposition by the precursor alone, or a window's upper end, is therefore no sign that it's stable. In the other limit, if its carbon can also become graphite with no barrier, which may be too easy, the precursor alone first goes on depositing at 225 °C in rev-vdW-DF2. Only bare C atoms and chains become graphite, so any other fragments can jam the face, and delay that by over 100 K."}, {"member": "Ir(cod)Cp", "note": "None up to 923 K in RPBE. Perhaps lower in rev-vdW-DF2, r²SCAN+rVV10 and optB88-vdW. The precursor's carbon has no sink in the model's main runs, so any that stays shuts the face, and limits the growth by assumption. A lack of deposition by the precursor alone, or a window's upper end, is therefore no sign that it's stable. In the other limit, if its carbon can also become graphite with no barrier, which may be too easy, the precursor alone first goes on depositing at 450 °C in rev-vdW-DF2. Only bare C atoms and chains become graphite, so any other fragments can jam the face, and delay that by over 100 K."}, {"member": "Ir(hfac)(CO)2", "note": "None up to 923 K in RPBE. Perhaps lower in rev-vdW-DF2, r²SCAN+rVV10 and optB88-vdW. The precursor's carbon has no sink in the model's main runs, so any that stays shuts the face, and limits the growth by assumption. A lack of deposition by the precursor alone, or a window's upper end, is therefore no sign that it's stable. In the other limit, if its carbon can also become graphite with no barrier, which may be too easy, the precursor alone still stops up to 650 °C in rev-vdW-DF2. Other residues, or fragments that don't reach bare C, can still shut the face, so that is no sign of stability either."}, {"member": "IrCl(CO)3", "note": "None up to 923 K in rev-vdW-DF2, r²SCAN+rVV10, optB88-vdW and RPBE. The precursor's carbon has no sink in the model's main runs, so any that stays shuts the face, and limits the growth by assumption. A lack of deposition by the precursor alone, or a window's upper end, is therefore no sign that it's stable. In the other limit, if its carbon can also become graphite with no barrier, which may be too easy, the precursor alone first goes on depositing at 200 °C in rev-vdW-DF2. Only bare C atoms and chains become graphite, so any other fragments can jam the face, and delay that by over 100 K. IrCl3 (which is assumed to be as volatile as IrI3) leaves as fast as its vapour pressure in the model allows at 525 to 600 °C in rev-vdW-DF2; 575 to 650 °C in r²SCAN+rVV10; 550 to 650 °C in optB88-vdW. That rate is an upper bound, and the pressure can be several powers of ten off, so any etching, onset or end of growth there is unsure."}, {"member": "IrCp(CO)2", "note": "Perhaps lower in rev-vdW-DF2, r²SCAN+rVV10 and optB88-vdW. With shared crowding, 373 K. As the precursor lands, a ligand already lets go of much of its hold on the metal, so its binding includes that, and its first barriers aren't those of the whole molecule. Whether a search finds such a form is partly chance, and can make similar precursors' binding differ by over 2 eV. The precursor's carbon has no sink in the model's main runs, so any that stays shuts the face, and limits the growth by assumption. A lack of deposition by the precursor alone, or a window's upper end, is therefore no sign that it's stable. In the other limit, if its carbon can also become graphite with no barrier, which may be too easy, the precursor alone first goes on depositing at 450 °C in rev-vdW-DF2. Only bare C atoms and chains become graphite, so any other fragments can jam the face, and delay that by over 100 K.", "RPBE": 598.0}, {"member": "IrH(CO)4", "note": "None up to 923 K in rev-vdW-DF2, r²SCAN+rVV10, optB88-vdW and RPBE. The precursor's carbon has no sink in the model's main runs, so any that stays shuts the face, and limits the growth by assumption. A lack of deposition by the precursor alone, or a window's upper end, is therefore no sign that it's stable. In the other limit, if its carbon can also become graphite with no barrier, which may be too easy, the precursor alone first goes on depositing at 75 °C in rev-vdW-DF2. Only bare C atoms and chains become graphite, so any other fragments can jam the face, and delay that by over 100 K."}]}, {"quantity": "the lowest temperature at which the precursor by itself goes on depositing if its carbon can also become graphite with no barrier, in K", "methods_and_checks": ["Our own mean-field simulations of thermal ALD on one face of the film, every 25 °C from 50 to 650 °C, with rate constants from plane-wave DFT: rev-vdW-DF2's structures and vibrations, and each functional's single points. Doses are 10 Pa of the precursor for 2 s and 100 Pa of each co-reactant for 10 s. optB88-vdW is close kin to rev-vdW-DF2, and RPBE has no dispersion, which can give a molecule a false barrier to landing. The model has only the film's own surface and buries free carbon only where a quantity says so, so it can miss the decomposition that ends a real window. It assumes that by-products never return, so that an uphill cycle can run, that a dose of Si or B limits itself, and that just one layer of a compound film can react in a cycle, and mixes freely. It also assumes that H and a co-reactant's own species don't crowd the precursor's, though in DFT's layers they do. Many windows rest on that, so a note gives rev-vdW-DF2's value with shared crowding where it differs. Each cycle has its own list of steps, whose choice can change a carbon-bearing precursor's growth hundreds of times, and decide whether there is any. A full layer can jam, since a step's products need their whole size in it, which can give a false lack of growth. Growth can be very sensitive to those sizes: making one residue 7% smaller cut one cycle's a hundredfold, and giving fragments that differ only in H their own sizes, in place of one, moved some onsets by over 200 K, in several functionals alike. Growth counts as the film's where it's near its composition, the precursor doesn't go on depositing with its residues, and no one foreign solid stays favoured, with over one atom a nm² of its foreign elements on the face, through all the doses (in unlimited growth, the precursor's) of the last cycle, or of most of the last ones where they swing. One usually is after some dose, so a real film may be impure. Growth doesn't count as self-limited where a longer dose of the precursor, or of a co-reactant with Al or Zn, was found to raise the deposit steeply, to several layers. All four functionals put every checked deposition from a halide, a carbonyl or RuO4 too far uphill, by about half of its enthalpy's mean size, so a lack of growth, or etching, may be false even where they agree. This model missed our pass mark against published processes (70% of each outcome right, and temperatures within 50 K, better than guessing their median and 75% in order). So did an earlier version, whose cases guided its changes. It ran at its own doses, on flat faces, and is fitted to no case, but wasn't built blind to any. Growth counted, self-limited or not, at any temperature that the paper tried, unless one foreign solid stayed favoured. The figures are rev-vdW-DF2's. Its new cases are too few for a pass. Of 6 processes that grew the metal, it grew it in 3, but all of those are just old cases with one more dose. In 6 that grew an oxide or a nitride, it grew no metal, but nothing else either. For 7 precursors, its temperatures of decomposition were a mean 219 K from the published ones (42% of the absolute temperature; +162 K with its sign), or 120 K (23%; +40 K) if their carbon can become graphite, against 85 K for guessing their median. Many of the published ones are only upper bounds, and one is disputed. On the old cases, which are no test of the changes, it grew the metal in 19 of the 24 that did (RPBE in 4, and rev-vdW-DF2 in 2 if every adsorbate crowds every other), and wrongly in 3 of the 11 that didn't. It was off by 78 K (16%; +58 K) in 18 lowest reported temperatures of growth, against 47 K for guessing, and by 267 K (50%; +255 K) in 8 of decomposition, or 126 K (24%; +37 K) with graphite, against 86 K. Temperatures outside 50 to 650 °C count as those ends, and without graphite 9 of the 15 precursors didn't decompose below 650 °C. Most of the processes that grew the metal burn the ligands of Ru, Rh or Ir, and none confirms the model's growth from a chloride, or of a silicide or an aluminide. The model also missed our pass mark on published processes for Co, Cu, Ni, Pt, W and four nitrides, with no silicide or aluminide among them. They were listed beforehand, but the model was then changed after runs on closely related cycles, and a few weren't calculated. In rev-vdW-DF2 it grew the metal in 13 of 15 that did (7 if every adsorbate crowds every other, and 4 in RPBE), though two of those were only a Cu precursor's own decomposition. The count stayed at 13 until more of nitrogen's steps were added, which made it 14, but that came after these results had been seen, so the gain is no test. It grew the metal in just 2 of 12 more that had been set aside as poorer tests. It grew a conducting nitride in 2 of 10 that did, and only from 450 °C. Of 28 that gave an oxide, another nitride or nothing, it wrongly grew the conductor in 11 (4 with that crowding), and nothing in 14. With O₂ or O₃ as the only co-reactant, all 12 processes of Co, Cu, Ni and W really gave oxides, but it gave the metal in 7. It was off by a mean 122 K (23% of the absolute temperature; +89 K with its sign) in 11 lowest reported temperatures of growth, most of all on the nitrides, against 79 K for guessing their median. In 11 temperatures of decomposition, many only bounds and none on Cu or Ni, it was off by 264 K (51%; +264 K), or 135 K (26%; +84 K) with graphite, against 66 K. Those figures count as 650 °C the 2 that didn't grow below that, and the 7 that didn't decompose (1 with graphite)."], "members": [{"member": "Ir(C2H4)2(acac)", "note": "No temperature can be given in RPBE. With shared crowding, 448 K. The precursor's carbon has no sink in the model's main runs, so any that stays shuts the face, and limits the growth by assumption. A lack of deposition by the precursor alone, or a window's upper end, is therefore no sign that it's stable. In the other limit, if its carbon can also become graphite with no barrier, which may be too easy, the precursor alone first goes on depositing at 150 °C in rev-vdW-DF2. Only bare C atoms and chains become graphite, so any other fragments can jam the face, and delay that by over 100 K.", "rev-vdW-DF2": 423.0, "r²SCAN+rVV10": 473.0, "optB88-vdW": 423.0}, {"member": "Ir(C2H4)2Cp", "note": "No temperature can be given in RPBE. The precursor's carbon has no sink in the model's main runs, so any that stays shuts the face, and limits the growth by assumption. A lack of deposition by the precursor alone, or a window's upper end, is therefore no sign that it's stable. In the other limit, if its carbon can also become graphite with no barrier, which may be too easy, the precursor alone first goes on depositing at 400 °C in rev-vdW-DF2. Only bare C atoms and chains become graphite, so any other fragments can jam the face, and delay that by over 100 K.", "rev-vdW-DF2": 673.0, "r²SCAN+rVV10": 698.0, "optB88-vdW": 673.0}, {"member": "Ir(CH2CHCH2)(CO)3", "note": "With shared crowding, 373 K. The precursor's carbon has no sink in the model's main runs, so any that stays shuts the face, and limits the growth by assumption. A lack of deposition by the precursor alone, or a window's upper end, is therefore no sign that it's stable. In the other limit, if its carbon can also become graphite with no barrier, which may be too easy, the precursor alone first goes on depositing at 75 °C in rev-vdW-DF2. Only bare C atoms and chains become graphite, so any other fragments can jam the face, and delay that by over 100 K.", "rev-vdW-DF2": 348.0, "r²SCAN+rVV10": 373.0, "optB88-vdW": 348.0, "RPBE": 473.0}, {"member": "Ir(CH2CHCH2)3", "note": "No temperature can be given in RPBE. As the precursor lands, a ligand already lets go of much of its hold on the metal, so its binding includes that, and its first barriers aren't those of the whole molecule. Whether a search finds such a form is partly chance, and can make similar precursors' binding differ by over 2 eV. The precursor's carbon has no sink in the model's main runs, so any that stays shuts the face, and limits the growth by assumption. A lack of deposition by the precursor alone, or a window's upper end, is therefore no sign that it's stable. In the other limit, if its carbon can also become graphite with no barrier, which may be too easy, the precursor alone first goes on depositing at 200 °C in rev-vdW-DF2. Only bare C atoms and chains become graphite, so any other fragments can jam the face, and delay that by over 100 K.", "rev-vdW-DF2": 473.0, "r²SCAN+rVV10": 523.0, "optB88-vdW": 473.0}, {"member": "Ir(CH2CHCHCH2)Cp", "note": "No temperature can be given in RPBE. With shared crowding, 723 K. The precursor's carbon has no sink in the model's main runs, so any that stays shuts the face, and limits the growth by assumption. A lack of deposition by the precursor alone, or a window's upper end, is therefore no sign that it's stable. In the other limit, if its carbon can also become graphite with no barrier, which may be too easy, the precursor alone first goes on depositing at 475 °C in rev-vdW-DF2. Only bare C atoms and chains become graphite, so any other fragments can jam the face, and delay that by over 100 K.", "rev-vdW-DF2": 748.0, "r²SCAN+rVV10": 773.0, "optB88-vdW": 748.0}, {"member": "Ir(EtCp)(CO)2", "note": "With shared crowding, 373 K. As the precursor lands, a ligand already lets go of much of its hold on the metal, so its binding includes that, and its first barriers aren't those of the whole molecule. Whether a search finds such a form is partly chance, and can make similar precursors' binding differ by over 2 eV. The precursor's carbon has no sink in the model's main runs, so any that stays shuts the face, and limits the growth by assumption. A lack of deposition by the precursor alone, or a window's upper end, is therefore no sign that it's stable. In the other limit, if its carbon can also become graphite with no barrier, which may be too easy, the precursor alone first goes on depositing at 225 °C in rev-vdW-DF2. Only bare C atoms and chains become graphite, so any other fragments can jam the face, and delay that by over 100 K.", "rev-vdW-DF2": 498.0, "r²SCAN+rVV10": 573.0, "optB88-vdW": 473.0, "RPBE": 598.0}, {"member": "Ir(EtCp)(chd)", "note": "No temperature can be given in RPBE. The precursor's carbon has no sink in the model's main runs, so any that stays shuts the face, and limits the growth by assumption. A lack of deposition by the precursor alone, or a window's upper end, is therefore no sign that it's stable. In the other limit, if its carbon can also become graphite with no barrier, which may be too easy, the precursor alone first goes on depositing at 350 °C in rev-vdW-DF2. Only bare C atoms and chains become graphite, so any other fragments can jam the face, and delay that by over 100 K.", "rev-vdW-DF2": 623.0, "r²SCAN+rVV10": 673.0, "optB88-vdW": 623.0}, {"member": "Ir(EtCp)(cod)", "note": "No temperature can be given in RPBE. The precursor's carbon has no sink in the model's main runs, so any that stays shuts the face, and limits the growth by assumption. A lack of deposition by the precursor alone, or a window's upper end, is therefore no sign that it's stable. In the other limit, if its carbon can also become graphite with no barrier, which may be too easy, the precursor alone first goes on depositing at 350 °C in rev-vdW-DF2. Only bare C atoms and chains become graphite, so any other fragments can jam the face, and delay that by over 100 K.", "rev-vdW-DF2": 623.0, "r²SCAN+rVV10": 698.0, "optB88-vdW": 623.0}, {"member": "Ir(Me-amd)(CO)2", "note": "With shared crowding, 398 K. The precursor's carbon has no sink in the model's main runs, so any that stays shuts the face, and limits the growth by assumption. A lack of deposition by the precursor alone, or a window's upper end, is therefore no sign that it's stable. In the other limit, if its carbon can also become graphite with no barrier, which may be too easy, the precursor alone first goes on depositing at 175 °C in rev-vdW-DF2. Only bare C atoms and chains become graphite, so any other fragments can jam the face, and delay that by over 100 K.", "rev-vdW-DF2": 448.0, "r²SCAN+rVV10": 498.0, "optB88-vdW": 448.0, "RPBE": 473.0}, {"member": "Ir(MeCp)(chd)", "note": "No temperature can be given in RPBE. With shared crowding, 673 K. The precursor's carbon has no sink in the model's main runs, so any that stays shuts the face, and limits the growth by assumption. A lack of deposition by the precursor alone, or a window's upper end, is therefore no sign that it's stable. In the other limit, if its carbon can also become graphite with no barrier, which may be too easy, the precursor alone first goes on depositing at 425 °C in rev-vdW-DF2. Only bare C atoms and chains become graphite, so any other fragments can jam the face, and delay that by over 100 K.", "rev-vdW-DF2": 698.0, "r²SCAN+rVV10": 748.0, "optB88-vdW": 673.0}, {"member": "Ir(MeCp)(cod)", "note": "No temperature can be given in RPBE. With shared crowding, 648 K. The precursor's carbon has no sink in the model's main runs, so any that stays shuts the face, and limits the growth by assumption. A lack of deposition by the precursor alone, or a window's upper end, is therefore no sign that it's stable. In the other limit, if its carbon can also become graphite with no barrier, which may be too easy, the precursor alone first goes on depositing at 400 °C in rev-vdW-DF2. Only bare C atoms and chains become graphite, so any other fragments can jam the face, and delay that by over 100 K.", "rev-vdW-DF2": 673.0, "r²SCAN+rVV10": 673.0, "optB88-vdW": 773.0}, {"member": "Ir(acac)(CO)2", "note": "The precursor's carbon has no sink in the model's main runs, so any that stays shuts the face, and limits the growth by assumption. A lack of deposition by the precursor alone, or a window's upper end, is therefore no sign that it's stable. In the other limit, if its carbon can also become graphite with no barrier, which may be too easy, the precursor alone first goes on depositing at 175 °C in rev-vdW-DF2. Only bare C atoms and chains become graphite, so any other fragments can jam the face, and delay that by over 100 K.", "rev-vdW-DF2": 448.0, "r²SCAN+rVV10": 473.0, "optB88-vdW": 448.0, "RPBE": 523.0}, {"member": "Ir(acac)3", "note": "No temperature can be given in RPBE. The precursor's carbon has no sink in the model's main runs, so any that stays shuts the face, and limits the growth by assumption. A lack of deposition by the precursor alone, or a window's upper end, is therefore no sign that it's stable. In the other limit, if its carbon can also become graphite with no barrier, which may be too easy, the precursor alone first goes on depositing at 225 °C in rev-vdW-DF2. Only bare C atoms and chains become graphite, so any other fragments can jam the face, and delay that by over 100 K.", "rev-vdW-DF2": 498.0, "r²SCAN+rVV10": 548.0, "optB88-vdW": 498.0}, {"member": "Ir(cod)Cp", "note": "No temperature can be given in RPBE. With shared crowding, 698 K. The precursor's carbon has no sink in the model's main runs, so any that stays shuts the face, and limits the growth by assumption. A lack of deposition by the precursor alone, or a window's upper end, is therefore no sign that it's stable. In the other limit, if its carbon can also become graphite with no barrier, which may be too easy, the precursor alone first goes on depositing at 450 °C in rev-vdW-DF2. Only bare C atoms and chains become graphite, so any other fragments can jam the face, and delay that by over 100 K.", "rev-vdW-DF2": 723.0, "r²SCAN+rVV10": 773.0, "optB88-vdW": 748.0}, {"member": "Ir(hfac)(CO)2", "note": "No temperature can be given in rev-vdW-DF2, r²SCAN+rVV10, optB88-vdW and RPBE. The precursor's carbon has no sink in the model's main runs, so any that stays shuts the face, and limits the growth by assumption. A lack of deposition by the precursor alone, or a window's upper end, is therefore no sign that it's stable. In the other limit, if its carbon can also become graphite with no barrier, which may be too easy, the precursor alone still stops up to 650 °C in rev-vdW-DF2. Other residues, or fragments that don't reach bare C, can still shut the face, so that is no sign of stability either."}, {"member": "IrCl(CO)3", "note": "The precursor's carbon has no sink in the model's main runs, so any that stays shuts the face, and limits the growth by assumption. A lack of deposition by the precursor alone, or a window's upper end, is therefore no sign that it's stable. In the other limit, if its carbon can also become graphite with no barrier, which may be too easy, the precursor alone first goes on depositing at 200 °C in rev-vdW-DF2. Only bare C atoms and chains become graphite, so any other fragments can jam the face, and delay that by over 100 K. IrCl3 (which is assumed to be as volatile as IrI3) leaves as fast as its vapour pressure in the model allows at 525 to 600 °C in rev-vdW-DF2; 575 to 650 °C in r²SCAN+rVV10; 550 to 650 °C in optB88-vdW. That rate is an upper bound, and the pressure can be several powers of ten off, so any etching, onset or end of growth there is unsure.", "rev-vdW-DF2": 473.0, "r²SCAN+rVV10": 523.0, "optB88-vdW": 498.0, "RPBE": 498.0}, {"member": "IrCp(CO)2", "note": "As the precursor lands, a ligand already lets go of much of its hold on the metal, so its binding includes that, and its first barriers aren't those of the whole molecule. Whether a search finds such a form is partly chance, and can make similar precursors' binding differ by over 2 eV. The precursor's carbon has no sink in the model's main runs, so any that stays shuts the face, and limits the growth by assumption. A lack of deposition by the precursor alone, or a window's upper end, is therefore no sign that it's stable. In the other limit, if its carbon can also become graphite with no barrier, which may be too easy, the precursor alone first goes on depositing at 450 °C in rev-vdW-DF2. Only bare C atoms and chains become graphite, so any other fragments can jam the face, and delay that by over 100 K.", "rev-vdW-DF2": 723.0, "r²SCAN+rVV10": 748.0, "optB88-vdW": 723.0, "RPBE": 673.0}, {"member": "IrH(CO)4", "note": "With shared crowding, 373 K. The precursor's carbon has no sink in the model's main runs, so any that stays shuts the face, and limits the growth by assumption. A lack of deposition by the precursor alone, or a window's upper end, is therefore no sign that it's stable. In the other limit, if its carbon can also become graphite with no barrier, which may be too easy, the precursor alone first goes on depositing at 75 °C in rev-vdW-DF2. Only bare C atoms and chains become graphite, so any other fragments can jam the face, and delay that by over 100 K.", "rev-vdW-DF2": 348.0, "r²SCAN+rVV10": 373.0, "optB88-vdW": 348.0, "RPBE": 348.0}], "agreement": {"margin": 25.0, "all methods but RPBE": {"on_each_member's_sign": {"agree": 17, "disagree": 0}, "on_each_pair's_order": {"agree": 103, "disagree": 2, "too_close_to_tell": 31}}, "all methods": {"on_each_member's_sign": {"agree": 17, "disagree": 0}, "on_each_pair's_order": {"agree": 101, "disagree": 2, "too_close_to_tell": 33}}, "r²SCAN+rVV10 against rev-vdW-DF2": {"on_each_member's_sign": {"agree": 17, "disagree": 0}, "on_each_pair's_order": {"agree": 108, "disagree": 0, "too_close_to_tell": 28}, "mean_difference": 41.2, "mean_absolute_difference_as_percent_of_the_mean_size": 7.4, "mean_absolute_difference_in_changes_between_members_as_percent_of_their_mean_size": 13.4}, "optB88-vdW against rev-vdW-DF2": {"on_each_member's_sign": {"agree": 17, "disagree": 0}, "on_each_pair's_order": {"agree": 108, "disagree": 1, "too_close_to_tell": 27}, "mean_difference": 5.88, "mean_absolute_difference_as_percent_of_the_mean_size": 2.1, "mean_absolute_difference_in_changes_between_members_as_percent_of_their_mean_size": 13.9}, "RPBE against rev-vdW-DF2": {"on_each_member's_sign": {"agree": 7, "disagree": 0}, "on_each_pair's_order": {"agree": 14, "disagree": 0, "too_close_to_tell": 7}, "mean_difference": 42.9, "mean_absolute_difference_as_percent_of_the_mean_size": 12.2, "mean_absolute_difference_in_changes_between_members_as_percent_of_their_mean_size": 53.4}}}, {"quantity": "the width of the film's window of self-limited growth up to 400 °C, in K (25 for each temperature in it)", "methods_and_checks": ["Our own mean-field simulations of thermal ALD on one face of the film, every 25 °C from 50 to 650 °C, with rate constants from plane-wave DFT: rev-vdW-DF2's structures and vibrations, and each functional's single points. Doses are 10 Pa of the precursor for 2 s and 100 Pa of each co-reactant for 10 s. optB88-vdW is close kin to rev-vdW-DF2, and RPBE has no dispersion, which can give a molecule a false barrier to landing. The model has only the film's own surface and buries free carbon only where a quantity says so, so it can miss the decomposition that ends a real window. It assumes that by-products never return, so that an uphill cycle can run, that a dose of Si or B limits itself, and that just one layer of a compound film can react in a cycle, and mixes freely. It also assumes that H and a co-reactant's own species don't crowd the precursor's, though in DFT's layers they do. Many windows rest on that, so a note gives rev-vdW-DF2's value with shared crowding where it differs. Each cycle has its own list of steps, whose choice can change a carbon-bearing precursor's growth hundreds of times, and decide whether there is any. A full layer can jam, since a step's products need their whole size in it, which can give a false lack of growth. Growth can be very sensitive to those sizes: making one residue 7% smaller cut one cycle's a hundredfold, and giving fragments that differ only in H their own sizes, in place of one, moved some onsets by over 200 K, in several functionals alike. Growth counts as the film's where it's near its composition, the precursor doesn't go on depositing with its residues, and no one foreign solid stays favoured, with over one atom a nm² of its foreign elements on the face, through all the doses (in unlimited growth, the precursor's) of the last cycle, or of most of the last ones where they swing. One usually is after some dose, so a real film may be impure. Growth doesn't count as self-limited where a longer dose of the precursor, or of a co-reactant with Al or Zn, was found to raise the deposit steeply, to several layers. All four functionals put every checked deposition from a halide, a carbonyl or RuO4 too far uphill, by about half of its enthalpy's mean size, so a lack of growth, or etching, may be false even where they agree. This model missed our pass mark against published processes (70% of each outcome right, and temperatures within 50 K, better than guessing their median and 75% in order). So did an earlier version, whose cases guided its changes. It ran at its own doses, on flat faces, and is fitted to no case, but wasn't built blind to any. Growth counted, self-limited or not, at any temperature that the paper tried, unless one foreign solid stayed favoured. The figures are rev-vdW-DF2's. Its new cases are too few for a pass. Of 6 processes that grew the metal, it grew it in 3, but all of those are just old cases with one more dose. In 6 that grew an oxide or a nitride, it grew no metal, but nothing else either. For 7 precursors, its temperatures of decomposition were a mean 219 K from the published ones (42% of the absolute temperature; +162 K with its sign), or 120 K (23%; +40 K) if their carbon can become graphite, against 85 K for guessing their median. Many of the published ones are only upper bounds, and one is disputed. On the old cases, which are no test of the changes, it grew the metal in 19 of the 24 that did (RPBE in 4, and rev-vdW-DF2 in 2 if every adsorbate crowds every other), and wrongly in 3 of the 11 that didn't. It was off by 78 K (16%; +58 K) in 18 lowest reported temperatures of growth, against 47 K for guessing, and by 267 K (50%; +255 K) in 8 of decomposition, or 126 K (24%; +37 K) with graphite, against 86 K. Temperatures outside 50 to 650 °C count as those ends, and without graphite 9 of the 15 precursors didn't decompose below 650 °C. Most of the processes that grew the metal burn the ligands of Ru, Rh or Ir, and none confirms the model's growth from a chloride, or of a silicide or an aluminide. The model also missed our pass mark on published processes for Co, Cu, Ni, Pt, W and four nitrides, with no silicide or aluminide among them. They were listed beforehand, but the model was then changed after runs on closely related cycles, and a few weren't calculated. In rev-vdW-DF2 it grew the metal in 13 of 15 that did (7 if every adsorbate crowds every other, and 4 in RPBE), though two of those were only a Cu precursor's own decomposition. The count stayed at 13 until more of nitrogen's steps were added, which made it 14, but that came after these results had been seen, so the gain is no test. It grew the metal in just 2 of 12 more that had been set aside as poorer tests. It grew a conducting nitride in 2 of 10 that did, and only from 450 °C. Of 28 that gave an oxide, another nitride or nothing, it wrongly grew the conductor in 11 (4 with that crowding), and nothing in 14. With O₂ or O₃ as the only co-reactant, all 12 processes of Co, Cu, Ni and W really gave oxides, but it gave the metal in 7. It was off by a mean 122 K (23% of the absolute temperature; +89 K with its sign) in 11 lowest reported temperatures of growth, most of all on the nitrides, against 79 K for guessing their median. In 11 temperatures of decomposition, many only bounds and none on Cu or Ni, it was off by 264 K (51%; +264 K), or 135 K (26%; +84 K) with graphite, against 66 K. Those figures count as 650 °C the 2 that didn't grow below that, and the 7 that didn't decompose (1 with graphite)."], "members": [{"member": "Ir(C2H4)2(acac)", "note": "The precursor's carbon has no sink in the model's main runs, so any that stays shuts the face, and limits the growth by assumption. A lack of deposition by the precursor alone, or a window's upper end, is therefore no sign that it's stable. In the other limit, if its carbon can also become graphite with no barrier, which may be too easy, the precursor alone first goes on depositing at 150 °C in rev-vdW-DF2. Only bare C atoms and chains become graphite, so any other fragments can jam the face, and delay that by over 100 K.", "rev-vdW-DF2": 0.0, "r²SCAN+rVV10": 0.0, "optB88-vdW": 0.0, "RPBE": 0.0}, {"member": "Ir(C2H4)2Cp", "note": "The precursor's carbon has no sink in the model's main runs, so any that stays shuts the face, and limits the growth by assumption. A lack of deposition by the precursor alone, or a window's upper end, is therefore no sign that it's stable. In the other limit, if its carbon can also become graphite with no barrier, which may be too easy, the precursor alone first goes on depositing at 400 °C in rev-vdW-DF2. Only bare C atoms and chains become graphite, so any other fragments can jam the face, and delay that by over 100 K.", "rev-vdW-DF2": 0.0, "r²SCAN+rVV10": 0.0, "optB88-vdW": 0.0, "RPBE": 0.0}, {"member": "Ir(CH2CHCH2)(CO)3", "note": "The precursor's carbon has no sink in the model's main runs, so any that stays shuts the face, and limits the growth by assumption. A lack of deposition by the precursor alone, or a window's upper end, is therefore no sign that it's stable. In the other limit, if its carbon can also become graphite with no barrier, which may be too easy, the precursor alone first goes on depositing at 75 °C in rev-vdW-DF2. Only bare C atoms and chains become graphite, so any other fragments can jam the face, and delay that by over 100 K. ", "rev-vdW-DF2": 0.0, "r²SCAN+rVV10": 0.0, "optB88-vdW": 0.0, "RPBE": 0.0}, {"member": "Ir(CH2CHCH2)3", "note": "As the precursor lands, a ligand already lets go of much of its hold on the metal, so its binding includes that, and its first barriers aren't those of the whole molecule. Whether a search finds such a form is partly chance, and can make similar precursors' binding differ by over 2 eV. The precursor's carbon has no sink in the model's main runs, so any that stays shuts the face, and limits the growth by assumption. A lack of deposition by the precursor alone, or a window's upper end, is therefore no sign that it's stable. In the other limit, if its carbon can also become graphite with no barrier, which may be too easy, the precursor alone first goes on depositing at 200 °C in rev-vdW-DF2. Only bare C atoms and chains become graphite, so any other fragments can jam the face, and delay that by over 100 K.", "rev-vdW-DF2": 0.0, "r²SCAN+rVV10": 0.0, "optB88-vdW": 0.0, "RPBE": 0.0}, {"member": "Ir(CH2CHCHCH2)Cp", "note": "The precursor's carbon has no sink in the model's main runs, so any that stays shuts the face, and limits the growth by assumption. A lack of deposition by the precursor alone, or a window's upper end, is therefore no sign that it's stable. In the other limit, if its carbon can also become graphite with no barrier, which may be too easy, the precursor alone first goes on depositing at 475 °C in rev-vdW-DF2. Only bare C atoms and chains become graphite, so any other fragments can jam the face, and delay that by over 100 K.", "rev-vdW-DF2": 0.0, "r²SCAN+rVV10": 0.0, "optB88-vdW": 0.0, "RPBE": 0.0}, {"member": "Ir(EtCp)(CO)2", "note": "As the precursor lands, a ligand already lets go of much of its hold on the metal, so its binding includes that, and its first barriers aren't those of the whole molecule. Whether a search finds such a form is partly chance, and can make similar precursors' binding differ by over 2 eV. The precursor's carbon has no sink in the model's main runs, so any that stays shuts the face, and limits the growth by assumption. A lack of deposition by the precursor alone, or a window's upper end, is therefore no sign that it's stable. In the other limit, if its carbon can also become graphite with no barrier, which may be too easy, the precursor alone first goes on depositing at 225 °C in rev-vdW-DF2. Only bare C atoms and chains become graphite, so any other fragments can jam the face, and delay that by over 100 K. Growth counts as self-limited at 300 to 350 °C in rev-vdW-DF2; 325 to 425 °C in optB88-vdW, though it's unlimited at a lower temperature. Only thresholds tell the two apart, so it may still rise in step with the dose. ", "rev-vdW-DF2": 0.0, "r²SCAN+rVV10": 0.0, "optB88-vdW": 0.0, "RPBE": 0.0}, {"member": "Ir(EtCp)(chd)", "note": "The precursor's carbon has no sink in the model's main runs, so any that stays shuts the face, and limits the growth by assumption. A lack of deposition by the precursor alone, or a window's upper end, is therefore no sign that it's stable. In the other limit, if its carbon can also become graphite with no barrier, which may be too easy, the precursor alone first goes on depositing at 350 °C in rev-vdW-DF2. Only bare C atoms and chains become graphite, so any other fragments can jam the face, and delay that by over 100 K.", "rev-vdW-DF2": 0.0, "r²SCAN+rVV10": 0.0, "optB88-vdW": 0.0, "RPBE": 0.0}, {"member": "Ir(EtCp)(cod)", "note": "The precursor's carbon has no sink in the model's main runs, so any that stays shuts the face, and limits the growth by assumption. A lack of deposition by the precursor alone, or a window's upper end, is therefore no sign that it's stable. In the other limit, if its carbon can also become graphite with no barrier, which may be too easy, the precursor alone first goes on depositing at 350 °C in rev-vdW-DF2. Only bare C atoms and chains become graphite, so any other fragments can jam the face, and delay that by over 100 K.", "rev-vdW-DF2": 0.0, "r²SCAN+rVV10": 0.0, "optB88-vdW": 0.0, "RPBE": 0.0}, {"member": "Ir(Me-amd)(CO)2", "note": "The precursor's carbon has no sink in the model's main runs, so any that stays shuts the face, and limits the growth by assumption. A lack of deposition by the precursor alone, or a window's upper end, is therefore no sign that it's stable. In the other limit, if its carbon can also become graphite with no barrier, which may be too easy, the precursor alone first goes on depositing at 175 °C in rev-vdW-DF2. Only bare C atoms and chains become graphite, so any other fragments can jam the face, and delay that by over 100 K.", "rev-vdW-DF2": 0.0, "r²SCAN+rVV10": 0.0, "optB88-vdW": 0.0, "RPBE": 0.0}, {"member": "Ir(MeCp)(chd)", "note": "The precursor's carbon has no sink in the model's main runs, so any that stays shuts the face, and limits the growth by assumption. A lack of deposition by the precursor alone, or a window's upper end, is therefore no sign that it's stable. In the other limit, if its carbon can also become graphite with no barrier, which may be too easy, the precursor alone first goes on depositing at 425 °C in rev-vdW-DF2. Only bare C atoms and chains become graphite, so any other fragments can jam the face, and delay that by over 100 K.", "rev-vdW-DF2": 0.0, "r²SCAN+rVV10": 0.0, "optB88-vdW": 0.0, "RPBE": 0.0}, {"member": "Ir(MeCp)(cod)", "note": "The precursor's carbon has no sink in the model's main runs, so any that stays shuts the face, and limits the growth by assumption. A lack of deposition by the precursor alone, or a window's upper end, is therefore no sign that it's stable. In the other limit, if its carbon can also become graphite with no barrier, which may be too easy, the precursor alone first goes on depositing at 400 °C in rev-vdW-DF2. Only bare C atoms and chains become graphite, so any other fragments can jam the face, and delay that by over 100 K.", "rev-vdW-DF2": 0.0, "r²SCAN+rVV10": 0.0, "optB88-vdW": 0.0, "RPBE": 0.0}, {"member": "Ir(acac)(CO)2", "note": "The precursor's carbon has no sink in the model's main runs, so any that stays shuts the face, and limits the growth by assumption. A lack of deposition by the precursor alone, or a window's upper end, is therefore no sign that it's stable. In the other limit, if its carbon can also become graphite with no barrier, which may be too easy, the precursor alone first goes on depositing at 175 °C in rev-vdW-DF2. Only bare C atoms and chains become graphite, so any other fragments can jam the face, and delay that by over 100 K.", "rev-vdW-DF2": 0.0, "r²SCAN+rVV10": 0.0, "optB88-vdW": 0.0, "RPBE": 0.0}, {"member": "Ir(acac)3", "note": "The precursor's carbon has no sink in the model's main runs, so any that stays shuts the face, and limits the growth by assumption. A lack of deposition by the precursor alone, or a window's upper end, is therefore no sign that it's stable. In the other limit, if its carbon can also become graphite with no barrier, which may be too easy, the precursor alone first goes on depositing at 225 °C in rev-vdW-DF2. Only bare C atoms and chains become graphite, so any other fragments can jam the face, and delay that by over 100 K.", "rev-vdW-DF2": 0.0, "r²SCAN+rVV10": 0.0, "optB88-vdW": 0.0, "RPBE": 0.0}, {"member": "Ir(cod)Cp", "note": "The precursor's carbon has no sink in the model's main runs, so any that stays shuts the face, and limits the growth by assumption. A lack of deposition by the precursor alone, or a window's upper end, is therefore no sign that it's stable. In the other limit, if its carbon can also become graphite with no barrier, which may be too easy, the precursor alone first goes on depositing at 450 °C in rev-vdW-DF2. Only bare C atoms and chains become graphite, so any other fragments can jam the face, and delay that by over 100 K.", "rev-vdW-DF2": 0.0, "r²SCAN+rVV10": 0.0, "optB88-vdW": 0.0, "RPBE": 0.0}, {"member": "Ir(hfac)(CO)2", "note": "The precursor's carbon has no sink in the model's main runs, so any that stays shuts the face, and limits the growth by assumption. A lack of deposition by the precursor alone, or a window's upper end, is therefore no sign that it's stable. In the other limit, if its carbon can also become graphite with no barrier, which may be too easy, the precursor alone still stops up to 650 °C in rev-vdW-DF2. Other residues, or fragments that don't reach bare C, can still shut the face, so that is no sign of stability either. ", "rev-vdW-DF2": 0.0, "r²SCAN+rVV10": 0.0, "optB88-vdW": 0.0, "RPBE": 0.0}, {"member": "IrCl(CO)3", "note": "The precursor's carbon has no sink in the model's main runs, so any that stays shuts the face, and limits the growth by assumption. A lack of deposition by the precursor alone, or a window's upper end, is therefore no sign that it's stable. In the other limit, if its carbon can also become graphite with no barrier, which may be too easy, the precursor alone first goes on depositing at 200 °C in rev-vdW-DF2. Only bare C atoms and chains become graphite, so any other fragments can jam the face, and delay that by over 100 K. IrCl3 (which is assumed to be as volatile as IrI3) leaves as fast as its vapour pressure in the model allows at 525 to 625 °C in rev-vdW-DF2; 575 to 650 °C in r²SCAN+rVV10; 550 to 650 °C in optB88-vdW. That rate is an upper bound, and the pressure can be several powers of ten off, so any etching, onset or end of growth there is unsure. At 200 to 250 °C in rev-vdW-DF2; 250 to 300 °C in r²SCAN+rVV10; 200 to 250 °C in optB88-vdW the face grows under a layer of IrCl3*, whose volatility is assumed and whose size is rough, so that growth may be false.", "rev-vdW-DF2": 0.0, "r²SCAN+rVV10": 0.0, "optB88-vdW": 0.0, "RPBE": 0.0}, {"member": "IrCl3", "note": "In rev-vdW-DF2, if it is as volatile as IrI3, IrCl3's dose is over 10,000 times its vapour pressure at 50 to 600 °C, so it would probably just condense there. The model doesn't let it, so any growth there may be false.", "rev-vdW-DF2": 0.0, "r²SCAN+rVV10": 0.0, "optB88-vdW": 0.0, "RPBE": 0.0}, {"member": "IrCp(CO)2", "note": "As the precursor lands, a ligand already lets go of much of its hold on the metal, so its binding includes that, and its first barriers aren't those of the whole molecule. Whether a search finds such a form is partly chance, and can make similar precursors' binding differ by over 2 eV. The precursor's carbon has no sink in the model's main runs, so any that stays shuts the face, and limits the growth by assumption. A lack of deposition by the precursor alone, or a window's upper end, is therefore no sign that it's stable. In the other limit, if its carbon can also become graphite with no barrier, which may be too easy, the precursor alone first goes on depositing at 450 °C in rev-vdW-DF2. Only bare C atoms and chains become graphite, so any other fragments can jam the face, and delay that by over 100 K.", "rev-vdW-DF2": 0.0, "r²SCAN+rVV10": 0.0, "optB88-vdW": 0.0, "RPBE": 0.0}, {"member": "IrF6", "note": "Up to 400 °C the film is etched as IrF4 in only some functionals (325 to 400 °C in RPBE), so that may be their error.", "rev-vdW-DF2": 0.0, "r²SCAN+rVV10": 0.0, "optB88-vdW": 0.0, "RPBE": 0.0}, {"member": "IrH(CO)4", "note": "The precursor's carbon has no sink in the model's main runs, so any that stays shuts the face, and limits the growth by assumption. A lack of deposition by the precursor alone, or a window's upper end, is therefore no sign that it's stable. In the other limit, if its carbon can also become graphite with no barrier, which may be too easy, the precursor alone first goes on depositing at 75 °C in rev-vdW-DF2. Only bare C atoms and chains become graphite, so any other fragments can jam the face, and delay that by over 100 K.", "rev-vdW-DF2": 0.0, "r²SCAN+rVV10": 0.0, "optB88-vdW": 0.0, "RPBE": 0.0}, {"member": "IrH(PF3)4", "note": "Growth counts as self-limited at 400 to 425 °C in r²SCAN+rVV10, though it's unlimited at a lower temperature. Only thresholds tell the two apart, so it may still rise in step with the dose.", "rev-vdW-DF2": 0.0, "r²SCAN+rVV10": 0.0, "optB88-vdW": 0.0, "RPBE": 0.0}], "agreement": {"margin": 25.0, "all methods but RPBE": {"on_each_member's_sign": {"agree": 0, "disagree": 0, "too_close_to_tell": 21}, "on_each_pair's_order": {"agree": 0, "disagree": 0, "too_close_to_tell": 210}}, "all methods": {"on_each_member's_sign": {"agree": 0, "disagree": 0, "too_close_to_tell": 21}, "on_each_pair's_order": {"agree": 0, "disagree": 0, "too_close_to_tell": 210}}, "r²SCAN+rVV10 against rev-vdW-DF2": {"on_each_member's_sign": {"agree": 0, "disagree": 0, "too_close_to_tell": 21}, "on_each_pair's_order": {"agree": 0, "disagree": 0, "too_close_to_tell": 210}, "mean_difference": 0.0, "mean_absolute_difference_as_percent_of_the_mean_size": null, "mean_absolute_difference_in_changes_between_members_as_percent_of_their_mean_size": null}, "optB88-vdW against rev-vdW-DF2": {"on_each_member's_sign": {"agree": 0, "disagree": 0, "too_close_to_tell": 21}, "on_each_pair's_order": {"agree": 0, "disagree": 0, "too_close_to_tell": 210}, "mean_difference": 0.0, "mean_absolute_difference_as_percent_of_the_mean_size": null, "mean_absolute_difference_in_changes_between_members_as_percent_of_their_mean_size": null}, "RPBE against rev-vdW-DF2": {"on_each_member's_sign": {"agree": 0, "disagree": 0, "too_close_to_tell": 21}, "on_each_pair's_order": {"agree": 0, "disagree": 0, "too_close_to_tell": 210}, "mean_difference": 0.0, "mean_absolute_difference_as_percent_of_the_mean_size": null, "mean_absolute_difference_in_changes_between_members_as_percent_of_their_mean_size": null}}}]}